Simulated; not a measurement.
{"material": "Im-3m Cs(110) on I-42d CuAlSe₂(101)", "family": "metals on semiconductors and insulators", "design": {"substrate": "CuAlSe2", "film": "Cs", "fit": 1}, "method": "One abrupt interface between two stoichiometric slabs in vacuum, at 0 K, with the film strained to the substrate. Indices are on the axes of each space group's standard setting. Each crystal was relaxed beforehand in r²SCAN+rVV10 in VASP. The learned potential PET-MAD ranked its faces and endings, and with D3 chose the arrangement, and but for magnetic metals and some other magnets set the film's thinning and inner displacements and each slab's far face, which DFT holds as they are. r²SCAN+rVV10 in our DFT code (PAW, 480 eV, dipole correction) relaxed up to 6 Å on each side of the interface, and the same atoms of each slab alone, for up to three pairs of endings. The values are those of the pair with the highest work of separation less the cost of its two cuts, which is the potential's less what the bare slabs gain in DFT. Band edges are those of the unstrained bulk crystals in HSE06, plus any spin–orbit shift from r²SCAN in VASP, lined up by the atoms' potentials in each slab's middle, and followed to the interface along any field there.", "check_against_measurements": {"summary": "The barriers were compared with published measurements on 249 pairs, whatever face was measured and with a pair's two barriers related by its measured gap, and were 0.45 eV off for electrons and 0.53 for holes (root mean square), with the largest misses on wide gaps. Their differences between two substrates under one metal beat predicting none, though for electrons only narrowly without the gaps of over 5 eV, but those between two metals on one substrate didn't: they were 0.44 eV off against 0.38, though 70% of those measured at 0.2 eV or more had the right sign. The works were compared with those of 62 pairs, mostly from liquid drops on ceramics or glass and then raised by 28% (the median by which the solid metals' calculated surface energies exceed their liquids' measured surface tensions), and were 0.76 J/m² too high on average, most of all on nitrides, SiC and diamond, and their differences were worse than predicting none (1.04 against 0.54 J/m²). The dipole is unchecked. Where two metals' barriers were calculated to differ by 0.65 eV or more, the measured difference was typically a third of that, so a ranking of metals is the calculation's, and may not hold in real contacts. The 25 electron barriers that were calculated at 0.6 eV or less, with 1.5 eV or more for holes, were 0.5 eV too low on average. About a fifth of the library was added after this comparison: most of its magnets, ordered alloys and semimetals, every crystal of over 24 atoms, and those with Pr, Nd or a noble gas. Eleven electron barriers with those metals, seven of them Cr's, were then 0.77 eV off, or 0.43 without Cr on BN, which was 2.2 eV too low. Three more were stopped unfinished.", "properties": {"electron barrier": {"bar": "missed, with an error in a change of substrate of 0.63 eV, against a bar of 0.40 and 1.31 for predicting no change", "least_change_taken_as_resolved": "0.65 eV"}, "hole barrier": {"bar": "missed, with an error in a change of substrate of 0.80 eV, against a bar of 0.40 and 1.71 for predicting no change", "least_change_taken_as_resolved": "0.8 eV"}}, "failed": {"a barrier's change between two metals on one substrate": "an error of 0.44 eV, against a bar of 0.40 and 0.38 for predicting no change", "work of separation": "an error in a change of 1.04 J/m², against a bar of 0.45 and 0.54 for predicting no change"}}, "known_limit": "Against measurements of liquid metals on crystals with a gap, this method's works of separation did worse than predicting no change. They are those of ideal, clean faces, and can be many times the measured ones, above all on diamond, SiC and nitrides. Our DFT code often warns that a k-mesh, which is shifted off Γ, lacks the crystal's symmetry. For 107 bulk crystals with that warning, the HSE06 gaps were within 0.1 eV of VASP's. Its effect on the slabs is untested.", "warnings": ["Nothing tests how far the two crystals would react in time, or whether this interface could be grown. Other faces, endings or oxygen contents can give very different values."], "caution": "Some of these results are doubtful; see the notes after them.", "substrate": {"formula": "CuAlSe2", "space_group": "I-42d", "lattice_lengths_A": [5.575, 5.575, 11.013], "face": "(101)", "cells_in_the_ending": 1, "outer_planes_before_relaxing": "Cu, Se at 0.6 Å, Cu at 1.2 Å, Se at 1.9 Å", "on_the_relaxed_bare_face": "each element's outermost atom lies at a depth of 0.0 Å for Se, 0.7 Å for Cu and 2.1 Å for Al", "hse06_gap_eV": 2.31, "r2scan_rvv10_gap_without_spin_orbit_coupling_eV": 1.52, "spin_orbit_coupling_included": true, "bare_ionisation_energy_eV": 5.85, "bare_electron_affinity_eV": 3.54}, "film": {"formula": "Cs", "space_group": "Im-3m", "lattice_lengths_A": [6.161, 6.161, 6.161], "face": "(110)", "cells_in_the_ending": 1, "outer_planes_before_relaxing": "Cs, Cs at 4.4 Å", "note": "The lattice lengths are the unstrained crystal's, and the bare levels the strained film's.", "bare_work_function_eV": 2.14}, "fit": "5 cells of Cs(110) on 4 of CuAlSe₂(101), with [1-1-3] along [1-3-1], in 137.6 Å² and 175 atoms; the film is strained by +1.7% and +0.8% in the plane and −0.3% along its normal", "values": {"electron_barrier_eV": 0.52, "hole_barrier_eV": 1.79, "work_of_separation_J_per_m2": 1.06, "shortest_distance_across_A": 3.28, "interface_dipole_eV": -1.93}, "standard_errors": {}, "definitions": {"electron_barrier_eV": "The substrate's conduction edge less the Fermi level.", "hole_barrier_eV": "The Fermi level less the substrate's valence edge.", "work_of_separation_J_per_m2": "The energy to part the interface into two relaxed slabs, with the film still strained.", "shortest_distance_across_A": "The shortest distance between an atom of the substrate and one of the film.", "interface_dipole_eV": "How far joining raises the film's levels against the substrate's, from where a common vacuum level puts them."}, "search": ["the learned potential PET-MAD, with D3's dispersion, relaxed 32 placings of 2 pairs of endings, and has a work of separation of 0.66 J/m² for this one", "CuAlSe₂ ends, before relaxing and in one cell of its face, in Cu, Se at 0.6 Å, Cu at 1.2 Å, Se at 1.9 Å"], "other_endings": ["in the same DFT with CuAlSe₂ ending in Se, Al at 0.6 Å, Se at 1.2 Å, Al at 1.9 Å, which ranks 0.24 J/m² behind: electron barrier 0.59 eV, hole barrier 1.72 eV, dipole −2.20 eV and work of separation 0.82 J/m², with a bare ionisation energy of 6.06 eV for CuAlSe₂ and Cs–Se nearest across (its joined cell's furthest atom, of Cs, moved 2.15 Å; less sure, for a rearranged joined cell)"], "bonding": "shortest distance across 3.28 Å (Cs–Se, the film's atom first); contacts within 1.17 times their covalent radii and 0.7 Å of both atoms' shortest: Cs–Se 18.9 per nm² at 3.28–4.02 Å, Cs–Cu 11.6 per nm² at 3.34–4.36 Å, Cs–Al 0.7 per nm² at 3.70 Å", "structure": {"cell_A": [[8.363, 6.172, 0.0], [-5.575, 12.344, 0.0], [0.0, 0.0, 48.0]], "symbols": "Se Al Se Al Se Cu Se Cu Se Al Se Al Se Cu Se Cu Se Al Se Al Se Cu Se Cu Se Al Se Al Se Cu Se Cu Se Al Se Al Se Cu Se Cu Se Al Se Al Se Cu Se Cu Se Al Se Al Se Cu Se Cu Se Al Se Al Se Cu Se Cu Se Al Se Al Se Cu Se Cu Se Al Se Al Se Cu Se Cu Se Al Se Al Se Cu Se Cu Se Al Se Al Se Cu Se Cu Se Al Se Al Se Cu Se Cu Se Al Se Al Se Cu Se Cu Se Al Se Al Se Cu Se Cu Se Al Se Al Se Cu Se Cu Se Al Se Al Se Cu Se Cu Se Al Se Al Se Cu Se Cu Se Al Se Al Se Cu Se Cu Se Al Se Al Se Cu Se Cu Cs Cs Cs Cs Cs Cs Cs Cs Cs Cs Cs Cs Cs Cs Cs", "substrate_atoms": 160, "positions_from_the_learned_potential_A": [[1.41, 11.5, 7.08], [-0.45, 7.01, 8.32], [-1.44, 9.1, 8.04], [0.01, 10.82, 8.82], [1.49, 6.59, 9.58], [2.96, 8.47, 10.02], [1.38, 10.24, 10.73], [2.75, 12.13, 11.31], [-1.38, 7.85, 12.0], [-0.0, 9.7, 12.6], [4.19, 11.56, 13.22], [2.79, 7.25, 13.84], [1.39, 9.1, 14.46], [2.79, 10.96, 15.09], [-1.41, 6.65, 15.71], [-0.0, 8.5, 16.33], [4.18, 10.37, 16.96], [-0.0, 12.22, 17.58], [1.41, 7.91, 18.2], [2.79, 9.76, 18.82], [1.39, 11.62, 19.43], [-0.0, 7.31, 20.06], [-1.41, 9.16, 20.68], [-0.0, 11.02, 21.31], [1.39, 6.71, 21.94], [2.79, 8.57, 22.55], [1.41, 10.42, 23.17], [2.79, 12.28, 23.79], [-1.39, 7.96, 24.4], [-0.0, 9.83, 25.04], [4.17, 11.68, 25.66], [2.83, 7.33, 26.3], [1.44, 9.25, 26.92], [2.87, 11.11, 27.53], [-1.31, 6.78, 28.2], [0.05, 8.66, 28.83], [4.31, 10.59, 29.52], [4.95, 12.96, 29.26], [1.19, 8.18, 30.94], [2.58, 9.03, 29.14], [-4.17, 11.5, 7.08], [2.34, 13.18, 8.32], [1.35, 15.27, 8.04], [2.8, 17.0, 8.82], [4.28, 12.76, 9.58], [-2.61, 8.47, 10.02], [-4.19, 10.24, 10.73], [-2.83, 12.13, 11.31], [1.4, 14.02, 12.0], [2.79, 15.87, 12.6], [-1.38, 11.56, 13.22], [-2.79, 7.25, 13.84], [4.18, 15.27, 14.46], [-2.79, 10.96, 15.09], [1.38, 12.82, 15.71], [2.79, 14.68, 16.33], [-1.39, 10.37, 16.96], [2.79, 18.39, 17.58], [4.19, 14.08, 18.2], [-2.79, 9.76, 18.82], [-4.18, 11.62, 19.43], [2.79, 13.48, 20.06], [1.38, 15.34, 20.68], [2.79, 17.19, 21.31], [4.18, 12.89, 21.94], [-2.79, 8.57, 22.55], [-4.17, 10.42, 23.17], [-2.79, 12.28, 23.79], [1.39, 14.13, 24.4], [2.79, 16.0, 25.04], [-1.41, 11.68, 25.66], [-2.78, 7.34, 26.33], [-4.17, 9.24, 26.89], [-2.78, 11.08, 27.47], [1.52, 13.0, 28.17], [2.91, 14.85, 28.84], [-1.26, 10.64, 29.33], [-0.61, 13.06, 29.12], [3.85, 14.23, 31.01], [-2.92, 9.2, 29.88], [4.2, 5.33, 7.08], [-3.23, 13.18, 8.32], [1.35, 2.93, 8.04], [2.8, 4.65, 8.82], [-1.29, 12.76, 9.58], [0.18, 14.65, 10.02], [4.17, 4.07, 10.73], [5.53, 5.96, 11.31], [1.4, 1.68, 12.0], [2.79, 3.53, 12.6], [6.98, 5.39, 13.22], [-0.0, 13.42, 13.84], [-1.39, 15.27, 14.46], [5.58, 4.79, 15.09], [-4.19, 12.82, 15.71], [2.79, 2.33, 16.33], [1.39, 16.54, 16.96], [2.79, 6.05, 17.58], [-1.38, 14.08, 18.2], [-0.0, 15.94, 18.82], [4.18, 5.44, 19.43], [-2.79, 13.48, 20.06], [1.38, 2.99, 20.68], [2.79, 4.85, 21.31], [-1.39, 12.89, 21.94], [-0.0, 14.74, 22.55], [4.19, 4.25, 23.17], [5.58, 6.11, 23.79], [1.39, 1.79, 24.4], [2.79, 3.65, 25.04], [6.96, 5.51, 25.66], [-0.0, 13.52, 26.35], [-1.39, 15.41, 26.89], [5.59, 4.91, 27.48], [-4.12, 12.98, 28.13], [2.9, 2.45, 28.81], [1.49, 16.77, 29.36], [7.81, 6.77, 29.3], [-1.76, 14.06, 30.96], [-0.2, 15.46, 30.12], [-1.38, 5.33, 7.08], [5.13, 7.01, 8.32], [4.14, 9.1, 8.04], [5.58, 10.82, 8.82], [7.07, 6.59, 9.58], [0.18, 2.3, 10.02], [-1.41, 4.07, 10.73], [-0.04, 5.96, 11.31], [4.19, 7.85, 12.0], [5.58, 9.7, 12.6], [1.41, 5.39, 13.22], [-0.0, 1.07, 13.84], [6.97, 9.1, 14.46], [-0.0, 4.79, 15.09], [4.17, 6.65, 15.71], [5.58, 8.5, 16.33], [1.39, 4.2, 16.96], [5.58, 12.22, 17.58], [6.98, 7.91, 18.2], [-0.0, 3.59, 18.82], [-1.39, 5.44, 19.43], [5.58, 7.31, 20.06], [4.17, 9.16, 20.68], [5.58, 11.02, 21.31], [6.97, 6.71, 21.94], [-0.0, 2.39, 22.55], [-1.38, 4.25, 23.17], [-0.0, 6.11, 23.79], [4.18, 7.96, 24.4], [5.58, 9.83, 25.04], [1.38, 5.51, 25.66], [-0.02, 1.2, 26.29], [6.93, 9.22, 26.92], [-0.02, 4.88, 27.44], [4.24, 6.8, 28.21], [5.69, 8.64, 28.9], [1.49, 4.4, 29.31], [2.37, 6.61, 29.61], [6.67, 7.91, 31.03], [-0.11, 3.07, 30.18], [2.64, 3.31, 40.92], [-0.43, 2.7, 36.59], [2.84, 4.59, 32.67], [-1.27, 7.01, 40.92], [4.03, 12.57, 36.59], [-1.4, 6.03, 31.99], [3.19, 16.89, 40.92], [0.13, 16.27, 36.59], [-4.54, 11.69, 32.12], [4.87, 8.25, 40.92], [1.8, 7.63, 36.59], [4.02, 8.99, 32.85], [0.96, 11.95, 40.92], [-2.11, 11.34, 36.59], [1.19, 11.91, 31.84]], "relaxed_positions_A": [[1.41, 11.5, 7.08], [-0.45, 7.01, 8.32], [-1.44, 9.1, 8.04], [0.01, 10.82, 8.82], [1.49, 6.59, 9.58], [2.96, 8.47, 10.02], [1.38, 10.24, 10.73], [2.75, 12.13, 11.31], [-1.38, 7.85, 12.0], [0.0, 9.7, 12.6], [4.19, 11.56, 13.22], [2.79, 7.25, 13.84], [1.39, 9.1, 14.46], [2.79, 10.96, 15.09], [-1.41, 6.65, 15.71], [0.0, 8.5, 16.33], [4.18, 10.37, 16.96], [0.0, 12.22, 17.58], [1.41, 7.91, 18.2], [2.79, 9.76, 18.82], [1.39, 11.62, 19.43], [0.0, 7.31, 20.06], [-1.41, 9.16, 20.68], [0.0, 11.02, 21.31], [1.39, 6.71, 21.94], [2.79, 8.57, 22.55], [1.41, 10.42, 23.17], [2.79, 12.28, 23.79], [-1.39, 7.96, 24.4], [0.0, 9.83, 25.04], [4.17, 11.68, 25.66], [2.7, 7.45, 26.29], [1.28, 9.22, 27.01], [2.75, 10.99, 27.42], [-1.3, 6.76, 28.28], [-0.71, 8.32, 30.16], [4.26, 10.37, 29.24], [5.07, 12.68, 29.62], [1.49, 7.83, 31.1], [2.18, 8.98, 29.19], [-4.17, 11.5, 7.08], [2.34, 13.18, 8.32], [1.35, 15.27, 8.04], [2.8, 17.0, 8.82], [4.28, 12.76, 9.58], [-2.61, 8.47, 10.02], [-4.19, 10.24, 10.73], [-2.83, 12.13, 11.31], [1.4, 14.02, 12.0], [2.79, 15.87, 12.6], [-1.38, 11.56, 13.22], [-2.79, 7.25, 13.84], [4.18, 15.27, 14.46], [-2.79, 10.96, 15.09], [1.38, 12.82, 15.71], [2.79, 14.68, 16.33], [-1.39, 10.37, 16.96], [2.79, 18.39, 17.58], [4.19, 14.08, 18.2], [-2.79, 9.76, 18.82], [-4.18, 11.62, 19.43], [2.79, 13.48, 20.06], [1.38, 15.34, 20.68], [2.79, 17.19, 21.31], [4.18, 12.89, 21.94], [-2.79, 8.57, 22.55], [-4.17, 10.42, 23.17], [-2.79, 12.28, 23.79], [1.39, 14.13, 24.4], [2.79, 16.0, 25.04], [-1.41, 11.68, 25.66], [-2.74, 7.34, 26.38], [-4.17, 9.21, 26.95], [-2.76, 11.05, 27.55], [1.47, 12.93, 28.15], [2.8, 14.83, 28.83], [-1.48, 10.64, 29.51], [-0.73, 12.95, 29.1], [3.54, 14.04, 30.97], [-2.59, 8.11, 31.44], [4.2, 5.33, 7.08], [-3.23, 13.18, 8.32], [1.35, 2.93, 8.04], [2.8, 4.65, 8.82], [-1.29, 12.76, 9.58], [0.18, 14.65, 10.02], [4.17, 4.07, 10.73], [5.53, 5.96, 11.31], [1.4, 1.68, 12.0], [2.79, 3.53, 12.6], [6.98, 5.39, 13.22], [0.0, 13.42, 13.84], [-1.39, 15.27, 14.46], [5.58, 4.79, 15.09], [-4.19, 12.82, 15.71], [2.79, 2.33, 16.33], [1.39, 16.54, 16.96], [2.79, 6.05, 17.58], [-1.38, 14.08, 18.2], [0.0, 15.94, 18.82], [4.18, 5.44, 19.43], [-2.79, 13.48, 20.06], [1.38, 2.99, 20.68], [2.79, 4.85, 21.31], [-1.39, 12.89, 21.94], [0.0, 14.74, 22.55], [4.19, 4.25, 23.17], [5.58, 6.11, 23.79], [1.39, 1.79, 24.4], [2.79, 3.65, 25.04], [6.96, 5.51, 25.66], [0.01, 13.51, 26.35], [-1.38, 15.4, 26.82], [5.57, 4.86, 27.48], [-4.11, 12.97, 28.11], [3.08, 2.31, 28.84], [1.35, 16.69, 29.39], [7.67, 6.66, 29.05], [-1.58, 14.16, 33.27], [-1.59, 14.1, 30.99], [-1.38, 5.33, 7.08], [5.13, 7.01, 8.32], [4.14, 9.1, 8.04], [5.58, 10.82, 8.82], [7.07, 6.59, 9.58], [0.18, 2.3, 10.02], [-1.41, 4.07, 10.73], [-0.04, 5.96, 11.31], [4.19, 7.85, 12.0], [5.58, 9.7, 12.6], [1.41, 5.39, 13.22], [0.0, 1.07, 13.84], [6.97, 9.1, 14.46], [0.0, 4.79, 15.09], [4.17, 6.65, 15.71], [5.58, 8.5, 16.33], [1.39, 4.2, 16.96], [5.58, 12.22, 17.58], [6.98, 7.91, 18.2], [0.0, 3.59, 18.82], [-1.39, 5.44, 19.43], [5.58, 7.31, 20.06], [4.17, 9.16, 20.68], [5.58, 11.02, 21.31], [6.97, 6.71, 21.94], [0.0, 2.39, 22.55], [-1.38, 4.25, 23.17], [0.0, 6.11, 23.79], [4.18, 7.96, 24.4], [5.58, 9.83, 25.04], [1.38, 5.51, 25.66], [-0.03, 1.2, 26.33], [6.98, 9.28, 26.86], [0.06, 4.88, 27.55], [4.26, 6.79, 28.03], [5.89, 8.42, 28.84], [1.51, 4.18, 29.33], [2.34, 6.43, 29.33], [6.62, 7.26, 33.22], [-1.65, 1.47, 30.98], [3.49, 3.33, 39.69], [0.42, 2.71, 35.35], [4.29, 5.03, 31.65], [-0.41, 7.03, 39.69], [4.88, 12.59, 35.35], [-0.69, 4.96, 31.72], [4.05, 16.91, 39.69], [0.98, 16.29, 35.35], [-4.18, 11.75, 31.71], [5.72, 8.27, 39.69], [2.65, 7.65, 35.35], [4.18, 9.57, 32.43], [1.82, 11.97, 39.69], [-1.25, 11.35, 35.35], [0.97, 11.8, 31.74]], "largest_force_eV_per_A": 0.038}, "notes_on_the_results": {"warnings": ["The joined cell has rearranged, moving an atom of Cu in CuAlSe₂ by 2.8 Å and an atom of Cs in Cs by 2.5 Å, and another search could end elsewhere.", "The crystals have begun to react or mix, and the values include that. These atoms have lost at least half of their shortest bonds to their own crystal, and are bonded to the other: 3 Cu of CuAlSe₂ (from Se to Cs), 1 Se of CuAlSe₂ (from Cu to Cs) and 1 Se of CuAlSe₂ (from Al to Cs)."]}, "run_times": ["structure search with the learned potential PET-MAD and D3 (175 atoms): 670 s on 16 vCPUs (AMD EPYC).", "r²SCAN+rVV10 potentials and edges of a bulk crystal in our DFT code (8 atoms): 7 s on 16 vCPUs (AMD EPYC).", "HSE06 band edges of a bulk crystal in our DFT code (8 atoms): 10 s on 16 vCPUs (AMD EPYC).", "r²SCAN+rVV10 relaxation of a slab in our DFT code, 3 runs (15 to 175 atoms): 47 to 10,114 s each on 16 vCPUs (AMD EPYC, Intel Xeon).", "r²SCAN+rVV10 single point of a slab in our DFT code (175 atoms): 5,812 s on 60 vCPUs (Intel Xeon).", "r²SCAN+rVV10 relaxation of a slab in our DFT code, 3 runs (160 to 175 atoms): 333 to 1,735 s each on 16 vCPUs (AMD EPYC, Intel Xeon).", "r²SCAN+rVV10 single point of a slab in our DFT code, 3 runs (160 to 175 atoms): 305 to 702 s each on 60 vCPUs (Intel Xeon).", "r²SCAN+rVV10 single point of a slab in our DFT code (15 atoms): 45 s on 16 vCPUs (AMD EPYC).", "r²SCAN+rVV10 relaxation of a slab in our DFT code (175 atoms): 5,209 s on 16 vCPUs (Intel Xeon)."]}